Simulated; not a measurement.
{"title": "Diffusion of Sn through NiSi, as an interstitial", "series": ["Guests in NiSi, between the sites", "Sn in silicides, between the sites"], "method": "Plane-wave PAW DFT in our DFT code, in a neutral periodic cell of the ideal crystal, of fixed size, at 0 K, with no zero-point energy or spin–orbit coupling. The learned potential PET-MAD-S 1.6 proposed starting structures, and gives none of the values. r²SCAN relaxed them with quicker settings: a 2×2×2 k-mesh, a smearing of 0.2 eV, coarser grids, larger cores for a host's late metals, and plane waves that fade out around 390 eV. r²SCAN's energies are single points at those structures, on a 6×6×6 mesh (interpolated from a coarser one) with that cutoff at 510 eV and a search for lower electronic and magnetic states, and are extrapolated from a smearing of 0.1 eV to none. PBEsol, RPBE and optB86b-vdW gave single points on the coarse mesh, with spin only where r²SCAN has moments and with those structures stretched to each one's own lattice, and take r²SCAN's correction for the mesh.", "search": "Since a low form had been set aside, a wider search let a displaced atom go about 5.5 Å from the guest, in place of 4.7. That one isn't kept. In the one that is, the potential found 48 forms and tried 122 paths between them. Over all the searches, r²SCAN made 58 relaxations, screened the saddles that could matter by single points, and made 34 climbing-image elastic bands, from bent starts. No saddle's vibrations were calculated. The search lets the guest push out a host atom that stays near, but adds no other defect to the ideal crystal. This is diffusion through the perfect lattice, while in a real film grain boundaries are often much faster.", "definitions": "The migration barrier is the highest saddle of the lowest path found on which the guest can travel without end, over the defect's lowest form. The highest saddle over the guest's own element is the solution energy plus the barrier. The guest comes from white (β) Sn. A relaxation volume is by how much the defect would swell the crystal at a fixed shape (which the bulk modulus also assumes), and directions are on the conventional cell's three axes.", "known_errors": "Interstitials' barriers in compounds haven't been checked against measurements. In tests, a final mesh 1.6 times as dense moved 9 barriers by 0.01 eV on average (0.4% of their size, and 0.03 eV at most), and 21 vacancies' formation energies by 0.03 eV on average (1.4% of their size, and 0.13 eV at most). Cells of twice the size moved 14 barriers by 0.09 eV on average (3.0% of their size, and 0.39 eV at most), and 12 vacancies' formation energies by 0.07 eV on average (2.3% of their size, and 0.29 eV at most). VASP in our DFT code's place moved 7 barriers by 0.01 eV on average (0.3% of their size, and 0.02 eV at most), and 4 vacancies' formation energies by 0.01 eV on average (0.3% of their size, and 0.02 eV at most). The search can miss a lower path or form. Of 53 routes that a test searched again, twice as hard and with other potentials, 4 ended with a saddle or a resting form over 0.1 eV lower, and 2 with one that much higher, by up to 23% of the barrier. ", "host": {"name": "NiSi", "structure": "MnP type", "space_group": "Pnma (62)", "r²SCAN lattice constants, Å": [5.113, 3.343, 5.57], "r²SCAN bulk modulus, GPa": 182, "supercell": "96 sites, at least 11.14 Å from their images", "formation energy, eV per atom": {"r²SCAN": -0.47, "PBEsol": -0.59, "RPBE": -0.46, "optB86b-vdW": -0.49}, "r²SCAN mean Bader charges, e": {"Ni": -0.53, "Si": 0.53}, "r²SCAN chemical potentials, in eV from the pure elements'": {"Ni-rich": {"Ni": 0.0, "Si": -0.95}, "Si-rich": {"Ni": -0.95, "Si": 0.0}}}, "values": {"migration barrier, eV": {"r²SCAN": 1.74, "PBEsol": 1.63, "RPBE": 1.56, "optB86b-vdW": 1.65}, "solution energy, eV": {"r²SCAN": 4.33, "PBEsol": 4.22, "RPBE": 4.07, "optB86b-vdW": 4.21}, "highest saddle over the guest's own element, eV": {"r²SCAN": 6.07, "PBEsol": 5.85, "RPBE": 5.62, "optB86b-vdW": 5.86}, "directions": "That barrier is for travel along [0 1 0] or any equivalent.", "migration barrier in all three dimensions, eV": {"r²SCAN": 2.27, "PBEsol": 2.23, "RPBE": 2.0, "optB86b-vdW": 2.12}, "agreement": "r²SCAN, PBEsol, RPBE and optB86b-vdW put the migration barrier from 1.56 to 1.74 eV, a spread of 10% of r²SCAN's value."}, "rates": {"about": "Each is log₁₀ of a rate in s⁻¹, as ν exp(−E/kT) with that functional's energy. ν is 2.7 THz, the frequency in a sine-shaped well of the limiting hop's r²SCAN height, length and mass. That leaves out the entropy and the number of equivalent hops, which can add two or more decades, and an error of 0.1 eV is 0.75 decades at 400 °C.", "one interstitial's passages over the highest saddle": {"100 °C": {"r²SCAN": -11.1, "PBEsol": -9.5, "RPBE": -8.6, "optB86b-vdW": -9.8}, "400 °C": {"r²SCAN": -0.6, "PBEsol": 0.3, "RPBE": 0.8, "optB86b-vdW": 0.1}, "800 °C": {"r²SCAN": 4.2, "PBEsol": 4.8, "RPBE": 5.1, "optB86b-vdW": 4.7}}}, "the lowest form, in r²SCAN": {"form": "The guest is on a site of Ni, 0.08 Å from its centre. An atom of Ni (2.4 Å from the guest) lies off the sites, 2.19 Å from an atom of Si.", "guest's nearest atoms' distances, Å": {"Ni": [2.45, 2.63, 2.65, 2.65, 2.77], "Si": [2.54, 2.6, 2.6, 2.77, 2.78, 2.9]}, "guest's Bader charge, e": 0.51, "guest's Bader volume, Å³": 16.0, "guest's moment, μB": 0.0, "relaxation volume, Å³": 28.5, "atoms around the guest (x y z from it, Å)": "Ni -1.00 0.00 2.23; Si -1.93 0.00 -1.65; Si 1.75 1.84 -0.58; Si 1.75 -1.84 -0.58; Ni 2.52 0.00 0.74; Ni -0.08 -1.70 -2.03; Ni -0.08 1.70 -2.03; Si -1.04 -2.07 1.53; Ni -2.71 0.01 0.61; Si -1.04 2.07 1.53; Si 1.16 0.00 2.66; Ni 0.02 3.37 0.06; Ni 0.02 -3.37 0.06; Si 0.88 0.00 -3.30"}, "the highest saddle, in r²SCAN": {"on a hop in which": "an atom of Ni moves 1.93 Å, the guest moves 1.81 Å and an atom of Si moves 1.66 Å", "guest's nearest atoms' distances, Å": {"Ni": [2.38, 2.47, 2.58, 2.79, 2.81, 2.94], "Si": [2.55, 2.63, 2.82, 2.88, 2.93]}, "guest's Bader charge, e": 0.62, "guest's Bader volume, Å³": 15.7, "guest's moment, μB": 0.0, "relaxation volume, Å³": 28.7, "atoms around the guest (x y z from it, Å)": "Ni -1.98 1.31 0.21; Ni 1.37 1.13 1.72; Si -0.33 -2.15 -1.33; Ni 0.70 -2.34 0.83; Si 1.78 1.18 -1.53; Ni -1.89 -0.58 -1.97; Ni 0.68 -0.56 -2.67; Si -0.90 1.19 2.39; Si -0.25 2.83 -0.44; Si 2.40 -0.78 1.47; Ni -1.90 -2.23 0.23; Ni 0.62 -0.72 3.01; Si -2.79 -0.47 1.43; Si 1.95 -2.25 -1.52; Si -1.00 -2.25 2.39"}, "path": {"about": "Energies here are r²SCAN's with the quicker settings, over form A, which is the lowest with the final ones. These hops can be repeated without end, and each round advances the guest by 3.34 Å along [0 1 0] on average.", "forms": {"A": {"energy, eV": 0.0, "form": "The guest is on a site of Ni, 0.08 Å from its centre. An atom of Ni (2.4 Å from the guest) lies off the sites, 2.19 Å from an atom of Si."}, "B": {"energy, eV": 0.54, "form": "The guest is on a site of Si, 0.5 Å from its centre. An atom of Si (2.9 Å from the guest) stands on a site of Ni. An atom of Ni (2.3 Å from the guest) lies off the sites, 2.12 Å from an atom of Si."}, "C": {"energy, eV": 0.28, "form": "The guest is on a site of Si, 0.14 Å from its centre. Empty or shared site: Si (2.5 Å from the guest). An atom of Si (3.1 Å from the guest) lies off the sites, 2.18 Å from an atom of Ni. An atom of Si (3.5 Å from the guest) lies off the sites, 2.23 Å from an atom of Ni."}, "D": {"energy, eV": 0.51, "form": "The guest is on a site of Si, 0.09 Å from its centre. An atom of Si (3.9 Å from the guest) lies off the sites, 2.25 Å from an atom of Ni."}, "E": {"energy, eV": 1.04, "form": "The guest is on a site of Si, 0.45 Å from its centre. An atom of Si (2.4 Å from the guest) lies off the sites, 2.26 Å from an atom of Si."}, "F": {"energy, eV": 0.7, "form": "The guest is on a site of Ni, 0.27 Å from its centre. An atom of Ni (2.4 Å from the guest) lies off the sites, 2.16 Å from an atom of Si."}, "G": {"energy, eV": 0.53, "form": "The guest is on a site of Si, 0.11 Å from its centre. An atom of Si (4.2 Å from the guest) lies off the sites, 2.24 Å from an atom of Ni."}}, "hops": [{"from": "B", "to": "C", "in which": "an atom of Ni moves 2.04 Å, an atom of Si moves 1.83 Å and an atom of Si moves 1.44 Å", "top, eV": 1.52}, {"from": "C", "to": "D", "in which": "an atom of Si moves 1.81 Å and an atom of Si moves 1.71 Å", "top, eV": 1.43}, {"from": "D", "to": "E", "in which": "an atom of Si moves 1.76 Å and an atom of Si moves 1.72 Å", "top, eV": 1.11}, {"from": "E", "to": "F", "in which": "an atom of Ni moves 1.93 Å, the guest moves 1.81 Å and an atom of Si moves 1.66 Å", "top, eV": 1.76}, {"from": "F", "to": "E", "in which": "an atom of Ni moves 1.93 Å, the guest moves 1.81 Å and an atom of Si moves 1.66 Å", "top, eV": 1.76}, {"from": "E", "to": "D", "in which": "an atom of Si moves 1.76 Å and an atom of Si moves 1.72 Å", "top, eV": 1.11}, {"from": "D", "to": "C", "in which": "an atom of Si moves 1.81 Å and an atom of Si moves 1.71 Å", "top, eV": 1.43}, {"from": "C", "to": "G", "in which": "an atom of Si moves 1.41 Å", "top, eV": 0.66}, {"from": "G", "to": "G", "in which": "an atom of Si moves 1.88 Å and an atom of Si moves 1.88 Å", "top, eV": 1.24}, {"from": "G", "to": "C", "in which": "an atom of Si moves 1.41 Å", "top, eV": 0.66}, {"from": "C", "to": "B", "in which": "an atom of Ni moves 2.04 Å, an atom of Si moves 1.83 Å and an atom of Si moves 1.44 Å", "top, eV": 1.52}]}, "run_times": ["r²SCAN relaxation of the perfect supercell, in our DFT code (96 atoms): 26 s on 16 vCPUs (AMD EPYC).", "r²SCAN single points at the full cutoff, on the fine mesh with a search for lower electronic states, and on the coarse mesh, in our DFT code, 6 runs (96 to 97 atoms): 625 to 1,015 s each on 16 vCPUs (AMD EPYC, Intel Xeon).", "single points in PBEsol, RPBE, optB86b-vdW, in our DFT code, 2 runs (96 to 97 atoms): 66 to 396 s each on 8 vCPUs (AMD EPYC).", "relaxations of a reference crystal or molecule in each functional, in our DFT code, 8 runs (1 to 8 atoms): 6 to 66 s each on 8 vCPUs (AMD EPYC).", "a search for forms and paths with the learned potential PET-MAD-S 1.6, which only proposes structures, 2 runs (97 atoms): 1,534 to 2,684 s each on 8 vCPUs (AMD EPYC, Intel Xeon).", "a stretch of the search for the lowest path, which is many r²SCAN relaxations and elastic bands, in our DFT code, 5 runs (97 atoms): 363 to 2,768 s each on 16 vCPUs (AMD EPYC, Intel Xeon)."]}